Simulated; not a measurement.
{"series": "Adsorption of the compounds MF3 on hydroxylated wurtzite ZnO(10-10), with 3.0 terminal OH, 3.0 bridging OH and 3.0 H₂O per nm²", "what_changes": "the central atom M", "about": "These values are gathered from the members' own records, and the series may have further members that aren't given here. A pair of members is compared in the methods that have both. The methods disagree on it if two put it in opposite orders, each by more than any stated margin, and it's otherwise too close to tell if one is within that margin. Signs are counted likewise. A percentage is null where the mean size is within the margin. Agreement between methods doesn't show that they're right.", "quantities": [{"quantity": "adsorption energy, in eV", "methods_and_checks": ["Plane-wave PAW DFT, with one adsorbate in a periodic slab's cell. A learned potential proposed the poses, r²SCAN+rVV10 relaxed the best, and the other functionals took its lowest structure, which they relaxed again on metals and left as it was elsewhere, so another form may be lower in them. Each value is for the lowest structure found in which the adsorbate stays whole, counted from the clean slab and the free adsorbate, and is negative for binding. A member that reacted in every start, or in effect in its lowest structure, is missing. Reactions weren't searched for and no barrier was calculated, so a member with no remark on a lower product may be only metastable too. Members can also differ in their cell, as each one's coverage shows, and unlike surfaces in their slab's thickness and in how fully they're ended."], "members": [{"member": "BF3", "note": "0.7 per nm²; B bonded to the surface's O at 1.48 Å, hydrogen-bonded; its class is unchecked against measurements", "r²SCAN+rVV10": -1.59, "rev-vdW-DF2": -1.34, "RPBE-D3": -1.19, "HSE06-D3": -1.53, "ωB97M-V": -1.56}, {"member": "NF3", "note": "0.7 per nm²; no bond to the surface; the search also met a lower product of a reaction, at -3.95 eV in r²SCAN+rVV10; its class is unchecked against measurements", "r²SCAN+rVV10": -0.3, "rev-vdW-DF2": -0.17, "RPBE-D3": -0.13, "HSE06-D3": -0.15, "ωB97M-V": -0.25}, {"member": "ClF3", "note": "0.7 per nm²; Cl bonded to the surface's O at 1.85 Å, hydrogen-bonded, with 1 Cl–F bond much stretched, with 1 O–H bond of the slab opened; the search also met a lower product of a reaction, at -2.67 eV in r²SCAN+rVV10; its class is unchecked against measurements; its own record has a doubt", "r²SCAN+rVV10": -1.23, "rev-vdW-DF2": -1.11, "RPBE-D3": -0.92, "HSE06-D3": -0.84, "ωB97M-V": -0.77}], "agreement": {"margin": 0.05, "all methods": {"on_each_member's_sign": {"agree": 3, "disagree": 0}, "on_each_pair's_order": {"agree": 3, "disagree": 0}}, "rev-vdW-DF2 against r²SCAN+rVV10": {"on_each_member's_sign": {"agree": 3, "disagree": 0}, "on_each_pair's_order": {"agree": 3, "disagree": 0}, "mean_difference": 0.167, "mean_absolute_difference_as_percent_of_the_mean_size": 16.0, "mean_absolute_difference_in_changes_between_members_as_percent_of_their_mean_size": 10.1}, "RPBE-D3 against r²SCAN+rVV10": {"on_each_member's_sign": {"agree": 3, "disagree": 0}, "on_each_pair's_order": {"agree": 3, "disagree": 0}, "mean_difference": 0.293, "mean_absolute_difference_as_percent_of_the_mean_size": 28.2, "mean_absolute_difference_in_changes_between_members_as_percent_of_their_mean_size": 17.8}, "HSE06-D3 against r²SCAN+rVV10": {"on_each_member's_sign": {"agree": 3, "disagree": 0}, "on_each_pair's_order": {"agree": 3, "disagree": 0}, "mean_difference": 0.2, "mean_absolute_difference_as_percent_of_the_mean_size": 19.2, "mean_absolute_difference_in_changes_between_members_as_percent_of_their_mean_size": 25.6}, "ωB97M-V against r²SCAN+rVV10": {"on_each_member's_sign": {"agree": 3, "disagree": 0}, "on_each_pair's_order": {"agree": 3, "disagree": 0}, "mean_difference": 0.18, "mean_absolute_difference_as_percent_of_the_mean_size": 17.3, "mean_absolute_difference_in_changes_between_members_as_percent_of_their_mean_size": 33.3}}}]}